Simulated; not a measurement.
{"material": "R-3m Bi₂Se₃(0001) on P-3m1 Li₂CeN₂(0001)", "family": "junctions of semiconductors and insulators", "design": {"substrate": "Li2CeN2", "film": "Bi2Se3", "fit": 1}, "method": "One abrupt interface between two stoichiometric slabs in vacuum, at 0 K, with the film strained to the substrate. Indices are on the axes of each space group's standard setting. Each crystal was relaxed beforehand in r²SCAN+rVV10 in VASP. The learned potential PET-MAD ranked its faces and endings, and with D3 chose the arrangement, and but for magnetic metals and some other magnets set the film's thinning and inner displacements and each slab's far face, which DFT holds as they are. r²SCAN+rVV10 in our DFT code (PAW, 480 eV, dipole correction) relaxed up to 6 Å on each side of the interface, and the same atoms of each slab alone, for up to three pairs of endings. The values are those of the pair with the highest work of separation less the cost of its two cuts, which is the potential's less what the bare slabs gain in DFT. Band edges are those of the unstrained bulk crystals in HSE06, plus any spin–orbit shift, lined up by the atoms' potentials in each slab's middle, and followed to the interface along any field there. The spin–orbit shifts of Bi₂Se₃ are HSE06's own, on that build. They're how far the whole zone's edges move, against the mean potential, when the coupling is turned on. The spin–orbit shifts of Li₂CeN₂ are from r²SCAN in VASP.", "check_against_measurements": {"summary": "The valence offsets were compared with published measurements on 103 pairs, whatever face was measured, and the conduction offsets on 40, many of them derived from measured gaps. They were 0.91 and 0.93 eV off (root mean square). Half of the valence offsets were within 0.38 eV, but 19 missed by over 1 eV, and the worst by 3.9 eV. Sorted afterwards, those with a face that is said to be made neutral by a partly filled plane, or with a warning of a field, did no better than predicting no change, and those with a gap of over 6 eV were about 1.2 eV off. The work and the dipole are unchecked. About a fifth of the library was added after this comparison: most of its magnets, ordered alloys and semimetals, every crystal of over 24 atoms, and those with Pr, Nd or a noble gas.", "properties": {"valence offset": {"bar": "missed, with a mean error in a change of 0.92 eV, against a bar of 0.35 and 1.76 for predicting no change", "least_change_taken_as_resolved": "0.95 eV"}, "conduction offset": {"bar": "missed, with a mean error in a change of 0.70 eV, against a bar of 0.35 and 1.42 for predicting no change", "least_change_taken_as_resolved": "0.95 eV"}}}, "known_limit": "Our DFT code often warns that a k-mesh, which is shifted off Γ, lacks the crystal's symmetry. For 107 bulk crystals with that warning, the HSE06 gaps were within 0.1 eV of VASP's. Its effect on the slabs is untested.", "warnings": ["Nothing tests how far the two crystals would react in time, or whether this interface could be grown. Other faces, endings or oxygen contents can give very different values."], "caution": "Some of these results are doubtful; see the notes after them.", "substrate": {"formula": "Li2CeN2", "space_group": "P-3m1", "lattice_lengths_A": [3.569, 3.569, 5.428], "face": "(0001)", "cells_in_the_ending": 1, "outer_planes_before_relaxing": "Li, N at 0.9 Å, Ce at 2.1 Å", "on_the_relaxed_bare_face": "each element's outermost atom lies at a depth of 0.0 Å for Li, 0.9 Å for N and 2.1 Å for Ce", "hse06_gap_eV": 2.66, "r2scan_rvv10_gap_without_spin_orbit_coupling_eV": 1.44, "spin_orbit_coupling_included": true, "bare_ionisation_energy_eV": 3.29, "bare_electron_affinity_eV": 0.62}, "film": {"formula": "Bi2Se3", "space_group": "R-3m", "lattice_lengths_A": [4.148, 4.148, 29.205], "face": "(0001)", "cells_in_the_ending": 1, "outer_planes_before_relaxing": "Se, Bi at 1.6 Å", "on_the_relaxed_bare_face": "each element's outermost atom lies at a depth of 0.0 Å for Se and 1.6 Å for Bi", "note": "The lattice lengths are the unstrained crystal's, and the bare levels the strained film's.", "hse06_gap_eV": null, "r2scan_rvv10_gap_without_spin_orbit_coupling_eV": 0.57, "spin_orbit_coupling_included": true, "bare_ionisation_energy_eV": null, "bare_electron_affinity_eV": null}, "fit": "3 cells of Bi₂Se₃(0001) on 4 of Li₂CeN₂(0001), with [1-100] along [11-20], in 44.1 Å² and 145 atoms; the film is strained by −0.6% and −0.6% in the plane and +0.8% along its normal", "values": {"valence_offset_eV": null, "conduction_offset_eV": null, "work_of_separation_J_per_m2": 0.48, "shortest_distance_across_A": 2.53, "interface_dipole_eV": null, "alignment": null}, "standard_errors": {"valence_offset_eV": null, "conduction_offset_eV": null, "interface_dipole_eV": null}, "definitions": {"valence_offset_eV": "The film's valence edge less the substrate's.", "conduction_offset_eV": "The film's conduction edge less the substrate's.", "work_of_separation_J_per_m2": "The energy to part the interface into two relaxed slabs, with the film still strained.", "shortest_distance_across_A": "The shortest distance between an atom of the substrate and one of the film.", "interface_dipole_eV": "How far joining raises the film's levels against the substrate's, from where a common vacuum level puts them.", "standard_errors": "Rough allowances for tied endings, a field in a slab, charge in r²SCAN's bands or a semimetal's gap on the k-mesh. They aren't statistical, and leave out the method's own error."}, "search": ["the learned potential PET-MAD, with D3's dispersion, relaxed 32 placings, and has a work of separation of 0.99 J/m² for this one", "Li₂CeN₂ ends, before relaxing and in one cell of its face, in Li, N at 0.9 Å, Ce at 2.1 Å", "Bi₂Se₃ ends, before relaxing and in one cell of its face, in Se, Bi at 1.6 Å"], "other_endings": [], "bonding": "shortest distance across 2.53 Å (Se–Li, the film's atom first); contacts within 1.17 times their covalent radii and 0.7 Å of both atoms' shortest: Se–Li 4.5 per nm² at 2.53–2.88 Å", "structure": {"cell_A": [[7.139, 0.0, 0.0], [-3.569, 6.182, 0.0], [0.0, 0.0, 69.12]], "symbols": "Li N Ce N Li Li N Ce N Li Li N Ce N Li Li N Ce N Li Li N Ce N Li Li N Ce N Li Li N Ce N Li Li N Ce N Li Li N Ce N Li Li N Ce N Li Li N Ce N Li Li N Ce N Li Li N Ce N Li Li N Ce N Li Li N Ce N Li Li N Ce N Li Li N Ce N Li Li N Ce N Li Li N Ce N Li Li N Ce N Li Se Bi Se Bi Se Se Bi Se Bi Se Se Bi Se Bi Se Se Bi Se Bi Se Se Bi Se Bi Se Se Bi Se Bi Se Se Bi Se Bi Se Se Bi Se Bi Se Se Bi Se Bi Se", "substrate_atoms": 100, "positions_from_the_learned_potential_A": [[1.79, 1.03, 7.14], [0.0, 2.06, 8.0], [0.01, 0.0, 9.25], [1.79, 1.03, 10.47], [-0.0, 2.06, 11.39], [1.78, 1.03, 12.47], [-0.0, 2.06, 13.38], [0.0, 0.0, 14.62], [1.78, 1.03, 15.85], [-0.0, 2.06, 16.76], [1.78, 1.03, 17.9], [-0.0, 2.06, 18.81], [0.0, 0.0, 20.04], [1.78, 1.03, 21.28], [-0.0, 2.06, 22.19], [1.78, 1.03, 23.33], [-0.0, 2.06, 24.24], [0.0, 0.0, 25.47], [1.78, 1.03, 26.71], [-0.0, 2.06, 27.62], [1.78, 1.03, 28.71], [-0.01, 2.07, 29.6], [0.0, 0.0, 30.85], [1.77, 1.02, 31.96], [-0.03, 2.07, 33.15], [0.01, 4.12, 7.14], [-1.78, 5.15, 8.0], [-1.78, 3.1, 9.25], [0.0, 4.12, 10.47], [-1.78, 5.15, 11.39], [-0.0, 4.12, 12.47], [-1.78, 5.15, 13.38], [-1.78, 3.09, 14.62], [-0.0, 4.12, 15.85], [-1.78, 5.15, 16.76], [-0.0, 4.12, 17.9], [-1.78, 5.15, 18.81], [-1.78, 3.09, 20.04], [-0.0, 4.12, 21.28], [-1.78, 5.15, 22.19], [-0.0, 4.12, 23.33], [-1.78, 5.15, 24.24], [-1.78, 3.09, 25.47], [-0.0, 4.12, 26.71], [-1.78, 5.15, 27.62], [-0.01, 4.12, 28.72], [-1.79, 5.15, 29.6], [-1.78, 3.09, 30.86], [0.01, 4.13, 32.0], [-1.78, 5.12, 33.12], [5.36, 1.03, 7.14], [3.57, 2.06, 8.0], [3.58, 0.0, 9.25], [5.36, 1.03, 10.47], [3.57, 2.06, 11.39], [5.35, 1.03, 12.47], [3.57, 2.06, 13.38], [3.57, 0.0, 14.62], [5.35, 1.03, 15.85], [3.57, 2.06, 16.76], [5.35, 1.03, 17.9], [3.57, 2.06, 18.81], [3.57, 0.0, 20.04], [5.35, 1.03, 21.28], [3.57, 2.06, 22.19], [5.35, 1.03, 23.33], [3.57, 2.06, 24.24], [3.57, 0.0, 25.47], [5.35, 1.03, 26.71], [3.57, 2.06, 27.62], [5.35, 1.04, 28.72], [3.57, 2.06, 29.6], [3.57, 0.01, 30.85], [5.35, 1.04, 32.01], [3.61, 2.1, 33.13], [3.58, 4.12, 7.14], [1.79, 5.15, 8.0], [1.79, 3.1, 9.25], [3.57, 4.12, 10.47], [1.78, 5.15, 11.39], [3.57, 4.12, 12.47], [1.78, 5.15, 13.38], [1.78, 3.09, 14.62], [3.57, 4.12, 15.85], [1.78, 5.15, 16.76], [3.57, 4.12, 17.9], [1.78, 5.15, 18.81], [1.78, 3.09, 20.04], [3.57, 4.12, 21.28], [1.78, 5.15, 22.19], [3.57, 4.12, 23.33], [1.78, 5.15, 24.24], [1.78, 3.09, 25.47], [3.57, 4.12, 26.71], [1.78, 5.15, 27.62], [3.58, 4.12, 28.72], [1.78, 5.16, 29.6], [1.78, 3.09, 30.85], [3.56, 4.11, 32.01], [1.77, 5.14, 33.0], [-0.36, 5.43, 61.98], [4.4, 1.31, 60.43], [2.02, 5.43, 58.48], [-0.36, 1.3, 56.55], [4.4, 1.3, 54.98], [2.02, 5.42, 52.21], [-0.36, 1.3, 50.64], [4.4, 1.3, 48.69], [2.02, 5.42, 46.74], [-0.36, 1.3, 45.17], [4.4, 1.3, 42.4], [2.02, 5.42, 40.83], [-0.38, 1.28, 38.8], [4.38, 1.32, 36.96], [2.02, 5.43, 35.45], [-0.36, 1.31, 61.98], [0.83, 3.37, 60.43], [2.02, 1.31, 58.48], [3.21, 3.36, 56.55], [0.83, 3.36, 54.98], [2.02, 1.3, 52.21], [3.21, 3.36, 50.64], [0.83, 3.36, 48.69], [2.02, 1.3, 46.74], [3.21, 3.36, 45.17], [0.83, 3.36, 42.4], [2.02, 1.3, 40.83], [3.2, 3.39, 38.8], [0.82, 3.34, 36.95], [2.01, 1.3, 35.3], [3.21, 3.37, 61.98], [-2.74, 5.43, 60.43], [-1.55, 3.37, 58.48], [-0.36, 5.42, 56.55], [-2.74, 5.42, 54.98], [-1.55, 3.36, 52.21], [-0.36, 5.42, 50.64], [-2.74, 5.42, 48.69], [-1.55, 3.36, 46.74], [-0.36, 5.42, 45.17], [-2.74, 5.42, 42.4], [-1.55, 3.36, 40.83], [-0.35, 5.42, 38.8], [-2.72, 5.41, 36.97], [-1.56, 3.33, 35.28]], "relaxed_positions_A": [[1.79, 1.03, 7.14], [0.0, 2.06, 8.0], [0.01, 0.0, 9.25], [1.79, 1.03, 10.47], [-0.0, 2.06, 11.39], [1.78, 1.03, 12.47], [0.0, 2.06, 13.38], [0.0, 0.0, 14.62], [1.78, 1.03, 15.85], [0.0, 2.06, 16.76], [1.78, 1.03, 17.9], [0.0, 2.06, 18.81], [0.0, 0.0, 20.04], [1.78, 1.03, 21.28], [0.0, 2.06, 22.19], [1.78, 1.03, 23.33], [0.0, 2.06, 24.24], [0.0, 0.0, 25.47], [1.78, 1.03, 26.71], [0.0, 2.06, 27.62], [1.78, 1.03, 28.75], [-0.0, 2.06, 29.64], [-0.0, 0.0, 30.89], [1.78, 1.02, 32.09], [-0.02, 2.07, 33.1], [0.01, 4.12, 7.14], [-1.78, 5.15, 8.0], [-1.78, 3.1, 9.25], [0.0, 4.12, 10.47], [-1.78, 5.15, 11.39], [0.0, 4.12, 12.47], [-1.78, 5.15, 13.38], [-1.78, 3.09, 14.62], [0.0, 4.12, 15.85], [-1.78, 5.15, 16.76], [0.0, 4.12, 17.9], [-1.78, 5.15, 18.81], [-1.78, 3.09, 20.04], [0.0, 4.12, 21.28], [-1.78, 5.15, 22.19], [0.0, 4.12, 23.33], [-1.78, 5.15, 24.24], [-1.78, 3.09, 25.47], [0.0, 4.12, 26.71], [-1.78, 5.15, 27.62], [-0.0, 4.12, 28.75], [-1.78, 5.15, 29.64], [-1.78, 3.09, 30.89], [0.01, 4.13, 32.09], [-1.78, 5.13, 33.09], [5.36, 1.03, 7.14], [3.57, 2.06, 8.0], [3.58, 0.0, 9.25], [5.36, 1.03, 10.47], [3.57, 2.06, 11.39], [5.35, 1.03, 12.47], [3.57, 2.06, 13.38], [3.57, 0.0, 14.62], [5.35, 1.03, 15.85], [3.57, 2.06, 16.76], [5.35, 1.03, 17.9], [3.57, 2.06, 18.81], [3.57, 0.0, 20.04], [5.35, 1.03, 21.28], [3.57, 2.06, 22.19], [5.35, 1.03, 23.33], [3.57, 2.06, 24.24], [3.57, 0.0, 25.47], [5.35, 1.03, 26.71], [3.57, 2.06, 27.62], [5.35, 1.03, 28.75], [3.57, 2.06, 29.64], [3.57, 0.0, 30.89], [5.35, 1.03, 32.09], [3.6, 2.09, 33.1], [3.58, 4.12, 7.14], [1.79, 5.15, 8.0], [1.79, 3.1, 9.25], [3.57, 4.12, 10.47], [1.78, 5.15, 11.39], [3.57, 4.12, 12.47], [1.78, 5.15, 13.38], [1.78, 3.09, 14.62], [3.57, 4.12, 15.85], [1.78, 5.15, 16.76], [3.57, 4.12, 17.9], [1.78, 5.15, 18.81], [1.78, 3.09, 20.04], [3.57, 4.12, 21.28], [1.78, 5.15, 22.19], [3.57, 4.12, 23.33], [1.78, 5.15, 24.24], [1.78, 3.09, 25.47], [3.57, 4.12, 26.71], [1.78, 5.15, 27.62], [3.57, 4.12, 28.75], [1.78, 5.15, 29.64], [1.78, 3.09, 30.89], [3.57, 4.12, 32.09], [1.78, 5.14, 33.02], [-0.36, 5.42, 62.05], [4.4, 1.3, 60.49], [2.02, 5.42, 58.55], [-0.36, 1.3, 56.62], [4.4, 1.3, 55.05], [2.02, 5.42, 52.28], [-0.36, 1.3, 50.7], [4.4, 1.29, 48.75], [2.02, 5.42, 46.81], [-0.36, 1.3, 45.23], [4.39, 1.3, 42.46], [2.02, 5.42, 40.89], [-0.37, 1.28, 38.92], [4.36, 1.32, 37.03], [2.02, 5.43, 35.53], [-0.36, 1.3, 62.05], [0.83, 3.36, 60.49], [2.02, 1.3, 58.55], [3.21, 3.36, 56.62], [0.83, 3.36, 55.05], [2.02, 1.3, 52.28], [3.21, 3.36, 50.7], [0.83, 3.36, 48.75], [2.02, 1.3, 46.81], [3.21, 3.36, 45.23], [0.83, 3.36, 42.46], [2.02, 1.3, 40.89], [3.2, 3.38, 38.92], [0.82, 3.34, 37.01], [2.01, 1.3, 35.37], [3.21, 3.36, 62.05], [-2.74, 5.42, 60.49], [-1.55, 3.36, 58.55], [-0.36, 5.42, 56.62], [-2.74, 5.42, 55.05], [-1.55, 3.36, 52.28], [-0.36, 5.42, 50.7], [-2.74, 5.42, 48.75], [-1.55, 3.36, 46.81], [-0.36, 5.42, 45.23], [-2.74, 5.42, 42.46], [-1.55, 3.36, 40.89], [-0.35, 5.42, 38.92], [-2.71, 5.41, 37.04], [-1.55, 3.35, 35.38]], "largest_force_eV_per_A": 0.03}, "notes_on_the_results": {"warnings": ["The slab of Bi₂Se₃ carries a field. The values are less sure for that.", "Over the whole zone, and with spin–orbit coupling, HSE06 leaves Bi₂Se₃ next to no gap, so it has no band edges to line up."], "why_null": "Values of hse06_gap_eV, bare_ionisation_energy_eV, bare_electron_affinity_eV, valence_offset_eV, conduction_offset_eV, alignment and interface_dipole_eV that aren't known to be sound are left out."}, "run_times": ["structure search with the learned potential PET-MAD and D3 (145 atoms): 184 s on 16 vCPUs (AMD EPYC).", "r²SCAN+rVV10 potentials and edges of a bulk crystal in our DFT code (5 atoms): 5 s on 16 vCPUs (Intel Xeon).", "HSE06 band edges of a bulk crystal in our DFT code (5 atoms): 19 s on 16 vCPUs (AMD EPYC).", "r²SCAN+rVV10 potentials and edges of a bulk crystal in our DFT code (5 atoms): 10 s on 16 vCPUs (Intel Xeon).", "HSE06 band edges of a bulk crystal in our DFT code (5 atoms): 9 s on 16 vCPUs (AMD EPYC).", "r²SCAN+rVV10 relaxation of a slab in our DFT code, 2 runs (100 to 145 atoms): 1,238 to 16,874 s each on 16 vCPUs (AMD EPYC).", "r²SCAN+rVV10 single point of a slab in our DFT code, 2 runs (100 to 145 atoms): 408 to 8,362 s each on 16 vCPUs (AMD EPYC, Intel Xeon).", "r²SCAN+rVV10 relaxation of a slab in our DFT code (45 atoms): 61 s on 16 vCPUs (AMD EPYC).", "r²SCAN+rVV10 single point of a slab in our DFT code (45 atoms): 30 s on 16 vCPUs (AMD EPYC).", "HSE06 band edges of Li₂CeN₂, at listed points and over the zone, in our DFT code (5 atoms): 9 s on 16 vCPUs (Intel Xeon).", "HSE06 band edges of Bi₂Se₃, at listed points and over the zone, in our DFT code (5 atoms): 15 s on 16 vCPUs (AMD EPYC).", "HSE06 band edges of Bi₂Se₃ over the zone, without and with spin–orbit coupling, each started from r²SCAN, in our DFT code (5 atoms): 351 s on 16 vCPUs (Intel Xeon)."]}